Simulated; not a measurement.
{"title": "Ordered monolayers of R–SH (R = octadecyl) on bare β-Ga₂O₃(010)", "method": "Plane-wave PAW DFT in VASP 6.6.1, at 0 K with no vibrations. rev-vdW-DF2 relaxed the structures, and r²SCAN+rVV10, optB88-vdW and BEEF-vdW are single points on those. The three vdW-DFs use VASP's recommended PAW datasets at 500 eV, and r²SCAN+rVV10 harder ones at 600 eV. The single points have real-space projectors, a dipole correction and on a metal a finer mesh of k-points than the relaxations. Smearing is Gaussian, of 0.15 eV on a metal and otherwise 0.03, and energies are extrapolated to none. At each density, rigid molecules with extended chains were packed from random starts, the learned potential PET-MAD-S with D3 relaxed and varied the best of those, and DFT relaxed the lowest few. The free molecule is the lowest of up to four conformers, with its chain extended. A second search on the potential began from the lowest arrangements of the heads and their protons that it had found with ethyl tails.", "known_errors": "This kind of calculation missed our marks against measured monolayers, each of which was compared at its measured density, or else at the one with the lowest energy per molecule. For 33 layers the change of work function was off by 0.5 to 0.6 eV (69 to 87%, by the functional), mostly too negative, which is about as poor as guessing one value. Only 8 of those were measured from a clean face, and there rev-vdW-DF2 was off by 0.4 eV (56%). The tilts of 22 were off by 23° (109%), mostly too large. The thicknesses of 13 were off by 18%, and the densities of 18 by 19%, both mostly too small. The energies are unchecked. A second, harder search of 55 random layers found a packing over 0.1 eV lower for 3 of them, by up to 0.3 eV (16%). It moved their changes of work function, which depend strongly on the packing, by about 0.14 eV (12%) on average, and by up to 1.6 eV. Finer k-points moved 16 layers' energies by at most 0.02 eV (0.3% on average). The layer is a perfect crystal with at most three molecules in its cell, on a flat face. So small a cell can space the heads unevenly, which overstates a layer's crowding. A real layer has disordered chains, domains and pinholes, and may rebuild the face, as thiolates do on Cu, Ag and Au by binding adatoms. The search started from the stated form of the head, with acidic protons free to move, so another form may be lower. No barrier to forming the layer, or to its falling apart, was calculated. The energies leave out the entropy that a gas loses on binding, and any solvent, so they don't by themselves say which density forms. ", "face": {"name": "bare β-Ga₂O₃(010)", "made": "The slab was cut from the bulk crystal, with 6 planes, of which the lowest 2 are held. Its back is bare and relaxed. It keeps the lattice constants of r²SCAN+rVV10, and was relaxed again in each layer's own cell.", "known_error": "The values are for the face as it was prepared, unless a doubt says otherwise. "}, "molecule": {"formula": "C₁₈H₃₈S", "smiles": "SCCCCCCCCCCCCCCCCCC", "R": "octadecyl"}, "equation": "R–SH → RS* + H*", "notation": "* marks what is on the face, and a negative energy is downhill from the clean face and the gas. The H* is on one of the face's anions. A tilt is from the face's normal, and the thickness runs from the clean face's highest atom to each molecule's highest, both other than H, and is averaged over the cell's molecules. The change of work function is that of the vacuum level over the face, against that under the slab. It leaves out band bending.", "layers": [{"molecules_per_nm²": 4.37, "area_per_molecule_Å²": 22.9, "molecules_in_the_cell": 3, "k_points": "2×3", "energy_per_area_in_rev-vdW-DF2_eV_per_nm²": -14.6, "tilt_of_each_tail_degrees": [39, 38, 38], "thickness_Å": 19.9, "gauche_bonds_within_the_cell's_tails": 0, "each_molecule's_bonds_to_the_face_Å": ["S–Ga 2.33", "S–Ga 2.35, S–Ga 2.37", "S–Ga 2.35"], "packings_relaxed_with_the_potential": 475, "DFT's_other_packings_above_it_eV_per_molecule": [0.04, 0.05, 0.11]}, {"molecules_per_nm²": 2.91, "area_per_molecule_Å²": 34.4, "molecules_in_the_cell": 2, "k_points": "2×3", "energy_per_area_in_rev-vdW-DF2_eV_per_nm²": -10.9, "tilt_of_each_tail_degrees": [59, 59], "thickness_Å": 14.1, "gauche_bonds_within_the_cell's_tails": 0, "each_molecule's_bonds_to_the_face_Å": ["S–Ga 2.26", "S–Ga 2.32, S–Ga 2.40"], "packings_relaxed_with_the_potential": 451, "DFT's_other_packings_above_it_eV_per_molecule": [0.12, 0.17]}, {"molecules_per_nm²": 1.46, "area_per_molecule_Å²": 68.7, "molecules_in_the_cell": 1, "k_points": "2×3", "energy_per_area_in_rev-vdW-DF2_eV_per_nm²": -6.1, "tilt_of_each_tail_degrees": [75], "thickness_Å": 7.5, "gauche_bonds_within_the_cell's_tails": 0, "each_molecule's_bonds_to_the_face_Å": ["S–Ga 2.23"], "packings_relaxed_with_the_potential": 232, "DFT's_other_packings_above_it_eV_per_molecule": [0.02, 0.09], "notes_on_the_results": {"doubts": ["One of the face's O has moved by 2.2 Å under the layer, and the values include that change of the face."]}}], "between_the_densities": {"molecules_per_nm²_with_the_lowest_energy_per_molecule": {"rev-vdW-DF2": 1.46, "r²SCAN+rVV10": 1.46, "optB88-vdW": 1.46, "BEEF-vdW": 1.46}, "one_density_is_within_0.05_eV_of_the_lowest_in_every_method": true, "energy_of_each_added_molecule_eV": {"from 1.46 to 2.91 per nm²": {"rev-vdW-DF2": -3.3, "r²SCAN+rVV10": -3.6, "optB88-vdW": -3.9, "BEEF-vdW": -2.5}, "from 2.91 to 4.37 per nm²": {"rev-vdW-DF2": -2.6, "r²SCAN+rVV10": -2.6, "optB88-vdW": -3.3, "BEEF-vdW": -2.0}}, "note": "An added molecule's energy is a small difference between two layers, which magnifies their errors several times."}, "structure_of_one_layer": {"molecules_per_nm²": 4.37, "cell_Å": [[2.884, 11.854, 0.0], [-5.797, 0.0, 0.0], [0.0, 0.0, 54.0]], "atoms_Å": ["Ga -2.88 7.38 1.37 held", "Ga -0.05 4.48 1.37 held", "Ga 1.46 10.06 1.40 held", "Ga -4.38 1.80 1.40 held", "O -1.26 7.88 1.00 held", "O -1.66 3.98 1.00 held", "O 1.37 8.22 1.04 held", "O -4.30 3.64 1.04 held", "O -4.34 0.07 1.01 held", "O 1.42 11.79 1.01 held", "Ga -1.46 0.98 2.49 held", "Ga -1.47 10.88 2.49 held", "Ga -2.79 4.06 2.47 held", "Ga -0.13 7.80 2.47 held", "O 0.07 2.01 2.72 held", "O -2.99 9.85 2.72 held", "O -2.98 2.07 2.68 held", "O 0.05 9.79 2.68 held", "O 0.10 5.85 2.57 held", "O -3.03 6.01 2.57 held", "Ga -2.93 6.95 4.20", "Ga -0.01 4.90 4.20", "Ga 1.54 9.96 4.26", "Ga -4.48 1.90 4.27", "O -1.30 7.80 4.11", "O -1.63 4.05 4.11", "O 1.31 7.98 4.14", "O -4.24 3.87 4.15", "O -4.32 -0.02 4.15", "O -1.50 0.03 4.14", "Ga -1.48 1.03 5.70", "Ga -1.46 10.84 5.71", "Ga -2.80 4.03 5.66", "Ga -0.13 7.83 5.66", "O 0.12 1.95 5.79", "O -3.05 9.92 5.78", "O -3.04 2.07 5.72", "O 0.10 9.80 5.70", "O 0.05 5.92 5.72", "O -2.99 5.93 5.72", "Ga -2.97 6.90 7.29", "Ga 0.04 4.99 7.32", "Ga 1.52 9.93 7.28", "Ga -4.47 1.93 7.33", "O -1.39 7.82 7.19", "O -1.55 4.05 7.21", "O 1.32 7.97 7.22", "O -4.25 3.89 7.26", "O -1.41 11.85 7.30", "O -1.53 0.01 7.27", "Ga -1.70 0.98 8.83", "Ga -1.22 10.87 8.86", "Ga -2.62 4.01 8.76", "Ga -0.32 7.79 8.76", "O 0.03 1.67 8.93", "O -2.97 10.17 8.88", "O -3.10 2.18 8.70", "O 0.14 9.66 8.62", "O 0.19 6.00 8.86", "O -3.14 5.87 8.87", "S -1.51 8.33 10.69", "C -1.44 7.06 11.99", "C -0.03 6.74 12.46", "C -0.03 6.06 13.83", "C 1.35 5.64 14.32", "C 1.35 5.19 15.77", "C 2.71 4.74 16.29", "C 2.70 4.38 17.78", "C 4.06 3.91 18.30", "C 4.04 3.58 19.79", "C 5.39 3.09 20.32", "C 5.38 2.76 21.81", "C 6.72 2.27 22.34", "C 6.71 1.96 23.83", "C 8.06 1.47 24.37", "C 8.04 1.18 25.87", "C 9.38 0.68 26.41", "C 9.37 0.42 27.91", "C 10.72 -0.08 28.44", "H -2.02 7.50 12.82", "H -1.96 6.16 11.64", "H 0.56 7.67 12.52", "H 0.46 6.09 11.70", "H -0.69 5.17 13.81", "H -0.48 6.75 14.56", "H 2.05 6.50 14.21", "H 1.76 4.84 13.67", "H 0.98 6.02 16.41", "H 0.62 4.36 15.90", "H 3.06 3.87 15.70", "H 3.46 5.54 16.11", "H 1.94 3.59 17.96", "H 2.37 5.26 18.36", "H 4.38 3.02 17.73", "H 4.82 4.69 18.10", "H 3.27 2.81 19.99", "H 3.73 4.47 20.36", "H 5.70 2.19 19.75", "H 6.17 3.85 20.11", "H 5.07 3.66 22.38", "H 4.60 2.00 22.01", "H 7.03 1.36 21.78", "H 7.50 3.03 22.12", "H 5.93 1.21 24.05", "H 6.41 2.87 24.39", "H 8.84 2.22 24.14", "H 8.35 0.55 23.82", "H 7.75 2.10 26.41", "H 7.25 0.43 26.09", "H 9.67 -0.24 25.88", "H 10.17 1.43 26.17", "H 8.58 -0.32 28.15", "H 9.08 1.35 28.44", "H 10.69 -0.27 29.52", "H 11.51 0.67 28.26", "H 11.02 -1.01 27.94", "S -0.07 11.96 10.62", "C 0.98 10.69 11.44", "C 0.70 10.53 12.92", "C 1.93 9.90 13.58", "C 1.79 9.54 15.06", "C 3.12 9.04 15.62", "C 3.09 8.66 17.10", "C 4.45 8.18 17.62", "C 4.46 7.82 19.10", "C 5.82 7.36 19.60", "C 5.83 7.01 21.09", "C 7.19 6.54 21.60", "C 7.20 6.20 23.09", "C 8.55 5.72 23.60", "C 8.56 5.40 25.10", "C 9.92 4.91 25.61", "C 9.94 4.63 27.11", "C 11.30 4.13 27.60", "C 11.35 3.90 29.11", "H 0.85 9.74 10.90", "H 2.02 11.05 11.29", "H -0.20 9.90 13.06", "H 0.48 11.51 13.39", "H 2.78 10.60 13.46", "H 2.21 9.00 13.01", "H 1.01 8.77 15.19", "H 1.46 10.43 15.63", "H 3.46 8.16 15.03", "H 3.90 9.82 15.47", "H 2.76 9.53 17.70", "H 2.33 7.86 17.27", "H 5.20 8.97 17.43", "H 4.78 7.31 17.02", "H 4.13 8.70 19.69", "H 3.71 7.03 19.29", "H 6.57 8.15 19.41", "H 6.15 6.48 19.02", "H 5.51 7.89 21.68", "H 5.08 6.22 21.29", "H 7.52 5.65 21.02", "H 7.95 7.32 21.40", "H 6.88 7.09 23.67", "H 6.43 5.42 23.29", "H 9.32 6.49 23.39", "H 8.86 4.82 23.04", "H 7.79 4.64 25.31", "H 8.26 6.31 25.66", "H 10.20 4.00 25.06", "H 10.69 5.67 25.37", "H 9.67 5.55 27.66", "H 9.16 3.89 27.36", "H 12.08 4.86 27.31", "H 11.55 3.19 27.07", "H 12.34 3.53 29.43", "H 10.60 3.15 29.42", "H 11.15 4.83 29.66", "S -6.91 3.99 10.56", "C -7.44 3.05 12.05", "C -6.19 2.40 12.66", "C -6.31 2.01 14.13", "C -4.99 1.48 14.69", "C -5.03 1.12 16.18", "C -3.69 0.64 16.72", "C -3.71 0.30 18.21", "C -2.36 -0.19 18.74", "C -2.37 -0.52 20.23", "C -1.01 -1.01 20.76", "C -1.02 -1.33 22.25", "C 0.33 -1.83 22.77", "C 0.33 -2.14 24.27", "C 1.67 -2.64 24.80", "C 1.66 -2.94 26.30", "C 3.00 -3.44 26.83", "C 3.00 -3.71 28.34", "C 4.33 -4.23 28.87", "H -7.87 3.78 12.76", "H -8.23 2.31 11.82", "H -5.35 3.10 12.55", "H -5.91 1.51 12.05", "H -7.11 1.25 14.28", "H -6.62 2.89 14.72", "H -4.20 2.24 14.52", "H -4.67 0.59 14.11", "H -5.36 2.01 16.75", "H -5.80 0.35 16.35", "H -3.36 -0.26 16.14", "H -2.91 1.41 16.53", "H -4.48 -0.48 18.40", "H -4.02 1.19 18.78", "H -2.05 -1.09 18.17", "H -1.59 0.58 18.54", "H -3.14 -1.29 20.44", "H -2.67 0.38 20.80", "H -0.71 -1.91 20.19", "H -0.24 -0.24 20.55", "H -1.32 -0.43 22.82", "H -1.79 -2.10 22.46", "H 0.63 -2.73 22.21", "H 1.11 -1.07 22.56", "H -0.45 -2.90 24.48", "H 0.03 -1.24 24.83", "H 2.46 -1.89 24.58", "H 1.97 -3.55 24.24", "H 1.37 -2.02 26.85", "H 0.88 -3.69 26.52", "H 3.29 -4.37 26.30", "H 3.80 -2.70 26.60", "H 2.19 -4.43 28.58", "H 2.73 -2.77 28.87", "H 4.30 -4.41 29.95", "H 5.15 -3.51 28.67", "H 4.60 -5.18 28.38", "H 1.60 5.93 9.04", "H -0.03 2.48 9.54", "H -3.02 9.43 9.54"]}, "run_times": ["rev-vdW-DF2 relaxation of a molecule in VASP, with the learned potential PET-MAD-S choosing the steps, 2 runs (57 atoms): 484 to 577 s each on 32 vCPUs (AMD EPYC).", "single points of a molecule in VASP, in rev-vdW-DF2, optB88-vdW, BEEF-vdW (57 atoms): 556 s on 32 vCPUs (AMD EPYC).", "single points of a molecule in VASP, in r²SCAN+rVV10 (57 atoms): 564 s on 32 vCPUs (AMD EPYC).", "search over packings with the learned potential PET-MAD-S and D3, 12 runs (78 to 231 atoms): 316 to 3,454 s each on 32 vCPUs (AMD EPYC, Intel Xeon).", "rev-vdW-DF2 relaxation in VASP, with the learned potential PET-MAD-S choosing the steps, 14 runs (60 to 231 atoms): 532 to 2,776 s each on 32 vCPUs (AMD EPYC, Intel Xeon).", "single points in VASP, in rev-vdW-DF2, optB88-vdW, BEEF-vdW, 4 runs (60 to 231 atoms): 1,034 to 3,262 s each on 32 vCPUs (AMD EPYC, Intel Xeon).", "single points in VASP, in r²SCAN+rVV10, 4 runs (60 to 231 atoms): 4,229 to 17,578 s each on 32 vCPUs (AMD EPYC, Intel Xeon).", "single points in VASP, in rev-vdW-DF2, with spin, 3 runs (117 to 231 atoms): 1,187 to 2,437 s each on 32 vCPUs (AMD EPYC).", "search over packings with the learned potential PET-MAD-S and D3, 7 runs (69 to 117 atoms): 162 to 676 s each on 16 vCPUs (AMD EPYC, Intel Xeon)."]}